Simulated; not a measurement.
{"material": "WC", "structure_type": "WC type", "space_group": "P-6m2 (187)", "method": "Plane-wave PAW DFT, on a perfect, fully ordered crystal. r²SCAN, PBEsol and RPBE each relaxed it at 0 K within its space group, and searched its primitive cell for a lower electronic or magnetic state. Each keeps its own lattice. The main method is r²SCAN, whose lattice and moments any further method takes, with no such search. Spin–orbit coupling is left out unless it's named. The values are thermal means at 295 K over the interpolated bands' Fermi surface, of both spins. ρλ is the resistivity times the mean free path if every state has the same path, and at equal specularity and reflection a lower one usually means that walls and grain boundaries cost less. Its mean is that of the mean conductivity. The ballistic conductance is per area of the named plane. Sheets are counted in the double-zone scheme where the space group sticks bands together. These values have no lab check of their own.", "conventional_cell_by_method": {"r²SCAN": {"a_A": 2.9127, "c_A": 2.8357}, "PBEsol": {"a_A": 2.8992, "c_A": 2.8272}, "RPBE": {"a_A": 2.9339, "c_A": 2.8571}}, "primitive_cell_in_r²SCAN": {"vectors_A": [[2.9127, 0.0, 0.0], [-1.4563, 2.5224, 0.0], [0.0, 0.0, 2.8357]], "fractional_sites": [["W", 0.0, 0.0, 0.0], ["C", 0.3333, 0.6667, 0.5]]}, "by_method": {"r²SCAN": {"rho_lambda_1e-16_ohm_m2": {"along a": 26.7, "along c": 31.3, "mean": 28.1}, "ballistic_conductance_1e15_S_m2": {"(0001)": 0.224, "(10-10)": 0.269, "(11-20)": 0.269, "(10-11)": 0.271, "mean over all planes": 0.267}, "area_of_both_spins_per_A2": 10.9, "mean_speed_1e5_m_s": 5.63, "states_per_eV_and_atom": 0.136}, "PBEsol": {"rho_lambda_1e-16_ohm_m2": {"along a": 23.5, "along c": 27.7, "mean": 24.7}, "ballistic_conductance_1e15_S_m2": {"(0001)": 0.25, "(10-10)": 0.304, "(11-20)": 0.304, "(10-11)": 0.309, "mean over all planes": 0.303}, "area_of_both_spins_per_A2": 12.4, "mean_speed_1e5_m_s": 5.58, "states_per_eV_and_atom": 0.15}, "RPBE": {"rho_lambda_1e-16_ohm_m2": {"along a": 25.9, "along c": 30.1, "mean": 27.2}, "ballistic_conductance_1e15_S_m2": {"(0001)": 0.231, "(10-10)": 0.277, "(11-20)": 0.277, "(10-11)": 0.281, "mean over all planes": 0.276}, "area_of_both_spins_per_A2": 11.3, "mean_speed_1e5_m_s": 5.32, "states_per_eV_and_atom": 0.151}, "r²SCAN with spin–orbit coupling": {"rho_lambda_1e-16_ohm_m2": {"along a": 30.3, "along c": 34.3, "mean": 31.6}, "ballistic_conductance_1e15_S_m2": {"(0001)": 0.204, "(10-10)": 0.238, "(11-20)": 0.238, "(10-11)": 0.242, "mean over all planes": 0.238}, "area_of_both_spins_per_A2": 9.69, "mean_speed_1e5_m_s": 5.18, "states_per_eV_and_atom": 0.137}, "LAK": {"rho_lambda_1e-16_ohm_m2": {"along a": 36.3, "along c": 36.7, "mean": 36.5}, "ballistic_conductance_1e15_S_m2": {"(0001)": 0.191, "(10-10)": 0.202, "(11-20)": 0.202, "(10-11)": 0.21, "mean over all planes": 0.206}, "area_of_both_spins_per_A2": 8.38, "mean_speed_1e5_m_s": 5.84, "states_per_eV_and_atom": 0.109}, "TASK": {"rho_lambda_1e-16_ohm_m2": {"along a": 28.2, "along c": 32.6, "mean": 29.5}, "ballistic_conductance_1e15_S_m2": {"(0001)": 0.215, "(10-10)": 0.255, "(11-20)": 0.255, "(10-11)": 0.258, "mean over all planes": 0.254}, "area_of_both_spins_per_A2": 10.3, "mean_speed_1e5_m_s": 5.93, "states_per_eV_and_atom": 0.124}, "HSE06": {"rho_lambda_1e-16_ohm_m2": {"along a": 41.1, "along c": 38.7, "mean": 40.2}, "ballistic_conductance_1e15_S_m2": {"(0001)": 0.179, "(10-10)": 0.18, "(11-20)": 0.181, "(10-11)": 0.191, "mean over all planes": 0.186}, "area_of_both_spins_per_A2": 7.6, "mean_speed_1e5_m_s": 6.74, "states_per_eV_and_atom": 0.0845}}, "mean_rho_lambda": {"range_across_methods_as_percent_of_their_mean": 50.0, "over_copper's_in_the_same_functional": {"r²SCAN": 4.27, "PBEsol": 3.79, "RPBE": 3.92, "r²SCAN with spin–orbit coupling": 4.79, "LAK": 5.53, "TASK": 4.5, "HSE06": 6.11}}, "sheets_in_r²SCAN_at_0_K_with_at_least_1_percent_of_the_area": [{"copies": 1, "form": "closed, around electrons", "percent_of_the_area": 33.0, "mean_speed_1e5_m_s": 4.55}, {"copies": 1, "form": "closed, around holes", "percent_of_the_area": 19.0, "mean_speed_1e5_m_s": 6.4}, {"copies": 2, "form": "closed, around holes", "percent_of_the_area": 25.0, "mean_speed_1e5_m_s": 7.68}, {"copies": 3, "form": "closed, around holes", "percent_of_the_area": 23.0, "mean_speed_1e5_m_s": 4.19}], "percent_of_the_projected_states_within_0.1_eV_of_the_Fermi_level_in_r²SCAN": {"W s": 2, "W p": 4, "W d": 68, "C s": 1, "C p": 26}, "run_times": ["r²SCAN relaxation of the crystal, with a search for lower electronic states, in the DFT code (2 atoms): 28 s on 16 vCPUs (AMD EPYC).", "PBEsol relaxation of the crystal, with a search for lower electronic states, in the DFT code (2 atoms): 15 s on 32 vCPUs (AMD EPYC).", "RPBE relaxation of the crystal, with a search for lower electronic states, in the DFT code (2 atoms): 16 s on 32 vCPUs (AMD EPYC).", "r²SCAN Fermi surface, in the DFT code (2 atoms): 9 s on 16 vCPUs (AMD EPYC).", "PBEsol Fermi surface, in the DFT code (2 atoms): 5 s on 16 vCPUs (AMD EPYC).", "RPBE Fermi surface, in the DFT code (2 atoms): 6 s on 16 vCPUs (AMD EPYC).", "r²SCAN with spin–orbit coupling Fermi surface, in the DFT code (2 atoms): 12 s on 16 vCPUs (AMD EPYC).", "LAK Fermi surface, in the DFT code (2 atoms): 6 s on 16 vCPUs (AMD EPYC).", "TASK Fermi surface, in the DFT code (2 atoms): 5 s on 16 vCPUs (AMD EPYC).", "HSE06 Fermi surface, in the DFT code (2 atoms): 10 s on 16 vCPUs (AMD EPYC)."]}